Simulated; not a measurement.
{"series": "Adsorption of the methylsilanes on bare bixbyite Y₂O₃(111)", "what_changes": "the number of methyl groups", "about": "These values are gathered from the members' own records, and the series may have further members that aren't given here. A pair of members is compared in the methods that have both. The methods disagree on it if two put it in opposite orders, each by more than any stated margin, and it's otherwise too close to tell if one is within that margin. Signs are counted likewise. A percentage is null where the mean size is within the margin. Agreement between methods doesn't show that they're right.", "quantities": [{"quantity": "adsorption energy, in eV", "methods_and_checks": ["Plane-wave PAW DFT, with one adsorbate in a periodic slab's cell. A learned potential proposed the poses, r²SCAN+rVV10 relaxed the best, and the other functionals took its lowest structure, which they relaxed again on metals and left as it was elsewhere, so another form may be lower in them. Each value is for the lowest structure found in which the adsorbate stays whole, counted from the clean slab and the free adsorbate, and is negative for binding. A member that reacted in every start, or in effect in its lowest structure, is missing. Reactions weren't searched for and no barrier was calculated, so a member with no remark on a lower product may be only metastable too. Members can also differ in their cell, as each one's coverage shows, and unlike surfaces in their slab's thickness and in how fully they're ended."], "members": [{"member": "SiH4", "note": "0.5 per nm²; Si bonded to the surface's O at 1.80 Å; its class is unchecked against measurements", "r²SCAN+rVV10": -0.82, "rev-vdW-DF2": -0.61, "RPBE-D3": -0.49, "HSE06-D3": -0.98, "ωB97M-V": -0.81}, {"member": "SiHMe3", "note": "0.5 per nm²; H partly bonded to the surface's Y at 2.56 Å; the search also met a lower product of a reaction, at -2.10 eV in r²SCAN+rVV10; its class is unchecked against measurements", "r²SCAN+rVV10": -0.91, "rev-vdW-DF2": -0.78, "RPBE-D3": -0.82, "HSE06-D3": -1.09, "ωB97M-V": -0.95}, {"member": "SiMe4", "note": "0.5 per nm²; C bonded to the surface's Y at 3.02 Å; its class is unchecked against measurements", "r²SCAN+rVV10": -0.8, "rev-vdW-DF2": -0.64, "RPBE-D3": -0.76, "HSE06-D3": -0.98, "ωB97M-V": -0.84}], "agreement": {"margin": 0.05, "all methods": {"on_each_member's_sign": {"agree": 3, "disagree": 0}, "on_each_pair's_order": {"agree": 2, "disagree": 0, "too_close_to_tell": 1}}, "rev-vdW-DF2 against r²SCAN+rVV10": {"on_each_member's_sign": {"agree": 3, "disagree": 0}, "on_each_pair's_order": {"agree": 2, "disagree": 0, "too_close_to_tell": 1}, "mean_difference": 0.167, "mean_absolute_difference_as_percent_of_the_mean_size": 19.8, "mean_absolute_difference_in_changes_between_members_as_percent_of_their_mean_size": 72.7}, "RPBE-D3 against r²SCAN+rVV10": {"on_each_member's_sign": {"agree": 3, "disagree": 0}, "on_each_pair's_order": {"agree": 2, "disagree": 0, "too_close_to_tell": 1}, "mean_difference": 0.153, "mean_absolute_difference_as_percent_of_the_mean_size": 18.2, "mean_absolute_difference_in_changes_between_members_as_percent_of_their_mean_size": 263.6}, "HSE06-D3 against r²SCAN+rVV10": {"on_each_member's_sign": {"agree": 3, "disagree": 0}, "on_each_pair's_order": {"agree": 2, "disagree": 0, "too_close_to_tell": 1}, "mean_difference": -0.173, "mean_absolute_difference_as_percent_of_the_mean_size": 20.6, "mean_absolute_difference_in_changes_between_members_as_percent_of_their_mean_size": 18.2}, "ωB97M-V against r²SCAN+rVV10": {"on_each_member's_sign": {"agree": 3, "disagree": 0}, "on_each_pair's_order": {"agree": 2, "disagree": 0, "too_close_to_tell": 1}, "mean_difference": -0.0233, "mean_absolute_difference_as_percent_of_the_mean_size": 3.6, "mean_absolute_difference_in_changes_between_members_as_percent_of_their_mean_size": 45.5}}}]}